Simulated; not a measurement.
{"subject": "Diffusion of H as an interstitial, at charge 0, along the Σ5 (001) twist boundary of Si (diamond)", "series": ["Interstitials diffusing along the Σ5 (001) twist boundary of Si (diamond), in which the moving element or its charge changes", "Diffusion of H as an interstitial, at charge 0, along grain boundaries of Si (diamond), in which the boundary changes"], "method": "Plane-wave PAW r²SCAN, at a cutoff of 510 eV, with no spin–orbit coupling, zero-point energy, tunnelling or entropy. The periodic cell has 252 sites and one defect, 12.2 Å from its images. Its size is fixed, as are the atoms at its second boundary, 15.7 Å away on one side and 18.2 Å on the other side. The perfect crystal's cell has 216 sites, and meshes that are about as dense. A learned potential proposed the defect's forms and the hops between them, some of several atoms at once, within about 4.5 Å of the boundary. An optimiser of ours then relaxed on r²SCAN's forces the forms that might be lowest, and the forms and saddles of the lowest routes, aiming at 0.03 eV/Å, on 4 k-points and with a Gaussian smearing of 0.01 eV. Hops in which atoms pass from site to site in a ring round the cell were left out. Each relaxed hop was traced from end to end, in steps that move no atom by more than about 0.7 Å, so a short one may have no points but its ends and its top. No frequencies were calculated. Each energy is a single point on 4 k-points, with a search for lower electronic states, extrapolated from a smearing of 0.01 eV. In the hybrids that search is the program's lighter one. The other methods are such single points on r²SCAN's deciding structures, on 4 k-points, scaled to their own volume of Si: HSE06 (480 eV, lengths × 0.999), DD-PBE0 (480 eV, lengths × 1.0024) and PBEsol (480 eV, lengths × 0.9978). Lengths, charges and moments are r²SCAN's. DD-PBE0 is a dielectric-dependent hybrid, whose share of exact exchange, 0.085, is one over r²SCAN's electronic permittivity of the host. Levels are means over the k-points, counted from the perfect crystal's valence edge. One with little share near the defect is the host's. A route is a chain of hops that carries H on without end, at least partly along the named direction, and its migration barrier is its highest point over that defect's lowest form. Each migration barrier counts from the lowest state in its own cell, so where the boundary binds the mover it can have a higher one than the crystal and still carry more.", "known_errors": "In random cases with a gap, a second search, twice as hard and on another potential, changed the easiest direction's value by 0.14 eV on average (10% of the mean value), and by over 0.1 eV in 2 of 12, and the other direction's by 0.05 eV on average (3% of the mean value), and by over 0.1 eV in 1 of 10. In tests, mostly of metals' grain boundaries, a new search in a cell of about twice the area changed the easiest direction's value by 0.15 eV on average (8% of the mean value), and by over 0.1 eV in 7 of 12, and the other direction's by 0.13 eV on average (6% of the mean value), and by over 0.1 eV in 3 of 11. One ordered boundary or interface at 0 K isn't a real one, which is more disordered and has many routes.", "lab_check": "Too few measurements could be compared to pass or fail our migration barriers in semiconductors. The mean error of r²SCAN was 1.39 eV for 5 activation energies of guests in polycrystalline Si, two of them of one guest (51% of their size, with 4 of ours too low). A dopant's measured one includes the cost of forming the defect that carries it, which a migration barrier doesn't. Counted instead from the dopant on its site, as we did only afterwards, As's two values are 30 and 33% too low.", "clean_boundary": {"method": "r²SCAN", "crystal": "diamond", "sigma": 5, "disorientation_deg": 36.87, "energy_J_m2": 0.833, "excess_volume_A": -0.2, "work_of_separation_J_m2": 2.68, "roomiest_hole_radius_A": 2.56, "roomiest_hole_radius_in_the_bulk_A": 2.36, "repeat_in_coincidence_cells": 1, "found_by": "A search of 7,243 trials on interatomic potentials, ranked by the learned PET-MAD, varied the grains' slide, the boundary's number of atoms and its repeat, at the crystal's composition. r²SCAN relaxed the lowest candidates, and this is the lowest of those that ended soundly, or the simplest that ties with it. Another form lies within 3% of its energy."}, "gap_of_the_perfect_crystal_eV": {"r²SCAN": 0.77, "HSE06": 1.14, "DD-PBE0": 0.99, "PBEsol": 0.47}, "doubts": ["Some of these results are doubtful; see the notes after them."], "in_the_perfect_crystal": [{"defect": "H as an interstitial", "searched": {"PET-MAD": {"starts": 51, "forms": 2, "paths": 10}, "r²SCAN": {"forms": 1, "paths": 1}}, "forms": [{"form": "A", "H": {"neighbours_A": {"Si": [1.62, 1.62]}, "next_atom_beyond_those_A": 3.05, "Voronoi_volume_A3": 18.7, "moment_muB": 0.02}, "levels": {"r²SCAN": {"highest_filled": {"eV": 0.7, "share_near_the_defect": 0.43}, "lowest_empty": {"eV": 0.92, "share_near_the_defect": 0.15}, "cell_moment_muB": 1.0}, "HSE06": {"highest_filled": {"eV": 0.96, "share_near_the_defect": 0.46}, "lowest_empty": {"eV": 1.29, "share_near_the_defect": 0.14}, "cell_moment_muB": 1.0}}, "over_the_lowest_form_eV": {"r²SCAN": 0.0}}], "main_hops": [{"hop": 1, "between_forms": ["A", "A"], "atoms_that_move_A": [["H", 1.93]], "H_at_the_top": {"neighbours_A": {"Si": [1.65, 1.65]}, "next_atom_beyond_those_A": 2.4, "Voronoi_volume_A3": 14.8, "Bader_charge_e": -0.8, "moment_muB": 0.03}, "levels": {"r²SCAN": {"highest_filled": {"eV": 0.89, "share_near_the_defect": 0.2}, "lowest_empty": {"eV": 0.95, "share_near_the_defect": 0.1}, "cell_moment_muB": 0.47}, "HSE06": {"highest_filled": {"eV": 1.07, "share_near_the_defect": 0.43}, "lowest_empty": {"eV": 1.29, "share_near_the_defect": 0.13}, "cell_moment_muB": 1.0}}, "top_over_its_two_ends_eV": {"r²SCAN": [0.39, 0.39]}, "top_over_the_lowest_form_eV": {"r²SCAN": 0.39}}], "lowest_route_in_any_direction": {"hops_in_a_repeat": 2, "repeat_A": 3.85, "highest_hop": 1, "migration_barrier_eV": {"r²SCAN": 0.39, "HSE06": 0.4, "DD-PBE0": 0.39, "PBEsol": 0.23}}}], "at_the_boundary": [{"defect": "H as an interstitial", "searched": {"PET-MAD": {"starts": 252, "forms": 102, "paths": 528}, "r²SCAN": {"forms": 28, "paths": 11, "further_tops_looked_at": 43}}, "forms": [{"form": "A", "H": {"height_A": 0.05, "neighbours_A": {"Si": [1.69, 1.7]}, "next_atom_beyond_those_A": 3.02, "Voronoi_volume_A3": 16.3, "moment_muB": 0.03}, "levels": {"r²SCAN": {"highest_filled": {"eV": 0.67, "share_near_the_defect": 0.46}, "lowest_empty": {"eV": 1.04, "share_near_the_defect": 0.18}, "cell_moment_muB": 1.0}, "HSE06": {"highest_filled": {"eV": 0.86, "share_near_the_defect": 0.48}, "lowest_empty": {"eV": 1.41, "share_near_the_defect": 0.17}, "cell_moment_muB": 1.0}}, "over_the_lowest_form_eV": {"r²SCAN": 0.0}}, {"form": "B", "H": {"height_A": 1.65, "neighbours_A": {"Si": [1.56, 1.78]}, "next_atom_beyond_those_A": 2.7, "Voronoi_volume_A3": 16.8, "moment_muB": 0.02}, "levels": {"r²SCAN": {"highest_filled": {"eV": 0.68, "share_near_the_defect": 0.42}, "lowest_empty": {"eV": 1.02, "share_near_the_defect": 0.11}, "cell_moment_muB": 1.0}}, "over_the_lowest_form_eV": {"r²SCAN": 0.54}}, {"form": "C", "H": {"height_A": 1.55, "neighbours_A": {"Si": [1.57, 1.75]}, "next_atom_beyond_those_A": 2.72, "Voronoi_volume_A3": 16.8, "moment_muB": 0.02}, "levels": {"r²SCAN": {"highest_filled": {"eV": 0.71, "share_near_the_defect": 0.45}, "lowest_empty": {"eV": 1.03, "share_near_the_defect": 0.1}, "cell_moment_muB": 1.0}}, "over_the_lowest_form_eV": {"r²SCAN": 0.54}}, {"form": "D", "H": {"height_A": 0.05, "neighbours_A": {"Si": [1.62, 1.62]}, "next_atom_beyond_those_A": 2.56, "Voronoi_volume_A3": 15.6, "moment_muB": -0.0}, "levels": {"r²SCAN": {"highest_filled": {"eV": 1.0, "share_near_the_defect": 0.11}, "lowest_empty": {"eV": 1.08, "share_near_the_defect": 0.03}}}, "over_the_lowest_form_eV": {"r²SCAN": 0.67}}], "main_hops": [{"hop": 1, "between_forms": ["B", "A"], "atoms_that_move_A": [["H", 2.07]], "H_at_the_top": {"height_A": 1.36, "neighbours_A": {"Si": [1.5]}, "next_atom_beyond_those_A": 1.93, "Voronoi_volume_A3": 14.7, "moment_muB": 0.03}, "levels": {"r²SCAN": {"highest_filled": {"eV": 0.55, "share_near_the_defect": 0.57}, "lowest_empty": {"eV": 1.02, "share_near_the_defect": 0.21}, "cell_moment_muB": 1.0}}, "top_over_its_two_ends_eV": {"r²SCAN": [0.15, 0.68]}, "top_over_the_lowest_form_eV": {"r²SCAN": 0.68}}, {"hop": 2, "between_forms": ["A", "C"], "atoms_that_move_A": [["H", 2.07]], "H_at_the_top": {"height_A": 1.26, "neighbours_A": {"Si": [1.5]}, "next_atom_beyond_those_A": 1.92, "Voronoi_volume_A3": 14.7, "moment_muB": 0.03}, "levels": {"r²SCAN": {"highest_filled": {"eV": 0.55, "share_near_the_defect": 0.57}, "lowest_empty": {"eV": 1.02, "share_near_the_defect": 0.21}, "cell_moment_muB": 1.0}}, "top_over_its_two_ends_eV": {"r²SCAN": [0.69, 0.15]}, "top_over_the_lowest_form_eV": {"r²SCAN": 0.69}}, {"hop": 3, "between_forms": ["B", "D"], "atoms_that_move_A": [["H", 3.71]], "H_at_the_top": {"height_A": 0.62, "neighbours_A": {"Si": [1.6, 1.76]}, "next_atom_beyond_those_A": 2.48, "Voronoi_volume_A3": 14.6, "moment_muB": 0.07}, "levels": {"r²SCAN": {"highest_filled": {"eV": 0.87, "share_near_the_defect": 0.47}, "lowest_empty": {"eV": 1.03, "share_near_the_defect": 0.14}, "cell_moment_muB": 1.0}, "HSE06": {"highest_filled": {"eV": 1.1, "share_near_the_defect": 0.52}, "lowest_empty": {"eV": 1.41, "share_near_the_defect": 0.12}, "cell_moment_muB": 1.0}}, "top_over_its_two_ends_eV": {"r²SCAN": [0.24, 0.11]}, "top_over_the_lowest_form_eV": {"r²SCAN": 0.77}}, {"hop": 4, "between_forms": ["D", "C"], "atoms_that_move_A": [["H", 3.68]], "H_at_the_top": {"height_A": 0.4, "neighbours_A": {"Si": [1.6, 1.74]}, "next_atom_beyond_those_A": 2.45, "Voronoi_volume_A3": 14.8, "moment_muB": 0.04}, "levels": {"r²SCAN": {"highest_filled": {"eV": 0.94, "share_near_the_defect": 0.37}, "lowest_empty": {"eV": 1.04, "share_near_the_defect": 0.16}, "cell_moment_muB": 0.91}, "HSE06": {"highest_filled": {"eV": 1.21, "share_near_the_defect": 0.44}, "lowest_empty": {"eV": 1.42, "share_near_the_defect": 0.11}, "cell_moment_muB": 1.0}}, "top_over_its_two_ends_eV": {"r²SCAN": [0.11, 0.24]}, "top_over_the_lowest_form_eV": {"r²SCAN": 0.78}}], "lowest_route_along_[310]": {"hops_in_a_repeat": 4, "repeat_A": {"[310]": 8.61, "[-130]": 0.0}, "highest_hop": 4, "migration_barrier_eV": {"r²SCAN": 0.78, "HSE06": 0.77, "DD-PBE0": 0.71, "PBEsol": 0.49}}, "lowest_route_along_[-130]": "None was finished."}], "result": {"in the perfect crystal": {"migration_barrier_eV": {"r²SCAN": 0.39, "HSE06": 0.4, "DD-PBE0": 0.39, "PBEsol": 0.23}}, "along [310]": {"migration_barrier_eV": {"r²SCAN": 0.78, "HSE06": 0.77, "DD-PBE0": 0.71, "PBEsol": 0.49}}, "segregation_energy_eV_negative_if_bound": {"r²SCAN": -0.7, "HSE06": -0.72, "DD-PBE0": -0.66, "PBEsol": -0.54}, "easiest_top_over_the_lowest_state_in_the_perfect_crystal_eV": {"r²SCAN": 0.08, "HSE06": 0.05, "DD-PBE0": 0.05, "PBEsol": -0.05}, "easiest_direction_less_the_perfect_crystal_eV": {"r²SCAN": 0.39, "HSE06": 0.37, "DD-PBE0": 0.32, "PBEsol": 0.26}, "agreement": "The methods agree on the sign. In r²SCAN, HSE06, DD-PBE0 and PBEsol the migration barrier is higher along the boundary. They span 0.13 eV, or 33% of the largest.", "with_the_segregation_energy_counted": {"about": "That difference plus the segregation energy is the change in the activation energy of the flux that this defect carries, while it's dilute and in equilibrium with the perfect crystal. A strongly bound one soon fills its sites, and then gains less. Another defect may carry more.", "easiest_direction_less_the_perfect_crystal_eV": {"r²SCAN": -0.31, "HSE06": -0.35, "DD-PBE0": -0.34, "PBEsol": -0.28}, "agreement": "The methods agree on the sign. In r²SCAN, HSE06, DD-PBE0 and PBEsol that flux has a lower activation energy along the boundary. They span 0.07 eV, or 20% of the largest."}, "log10_rates": {"about": "The common logarithm of (kT/h) exp(−E/kT), per second, with that migration barrier as E. The prefactor is assumed, and entropies and correlation are left out, so it may be off by a few powers of ten. It's for a defect that is already there.", "at_400_C": {"easiest direction": {"r²SCAN": 7.3, "HSE06": 7.4, "DD-PBE0": 7.8, "PBEsol": 9.5, "spread": 2.2}, "perfect crystal": {"r²SCAN": 10.2, "HSE06": 10.2, "DD-PBE0": 10.2, "PBEsol": 11.4, "spread": 1.2}}, "at_1000_C": {"easiest direction": {"r²SCAN": 10.3, "HSE06": 10.4, "DD-PBE0": 10.6, "PBEsol": 11.5, "spread": 1.2}, "perfect crystal": {"r²SCAN": 11.9, "HSE06": 11.8, "DD-PBE0": 11.9, "PBEsol": 12.5, "spread": 0.7}}}}, "structures": {"of": "H as an interstitial, at the boundary, relaxed in r²SCAN", "cell_A": [[8.6081, 8.6081, 0.0], [-8.6081, 8.6081, 0.0], [1.5371, -4.3035, 33.903]], "boundary_at_z_A": 16.95, "symbols": "Si Si Si Si Si Si Si Si Si Si Si Si Si Si Si Si Si Si Si Si Si Si Si Si Si Si Si Si Si Si Si Si Si Si Si Si Si Si Si Si Si Si Si Si Si Si Si Si Si Si Si Si Si Si Si Si Si Si Si Si Si Si Si Si Si Si Si Si Si Si Si Si Si Si Si Si Si Si Si Si Si Si Si Si Si Si Si Si Si Si Si Si Si Si Si Si Si Si Si Si Si Si Si Si Si Si Si Si Si Si Si Si Si Si Si Si Si Si Si Si Si Si Si Si Si Si Si Si Si Si Si Si Si Si Si Si Si Si Si Si Si Si Si Si Si Si Si Si Si Si Si Si Si Si Si Si Si Si Si Si Si Si Si Si Si Si Si Si Si Si Si Si Si Si Si Si Si Si Si Si Si Si Si Si Si Si Si Si Si Si Si Si Si Si Si Si Si Si Si Si Si Si Si Si Si Si Si Si Si Si Si Si Si Si Si Si Si Si Si Si Si Si Si Si Si Si Si Si Si Si Si Si Si Si Si Si Si Si Si Si Si Si Si Si Si Si Si Si Si Si Si Si H", "lowest_form_A": [[1.14, 3.51, 0.18], [2.29, 1.55, 0.42], [5.96, 2.1, 0.69], [6.83, 5.95, 0.91], [0.69, 0.08, 1.31], [4.99, 7.39, 1.31], [3.16, 5.95, 1.7], [4.03, 2.1, 1.92], [7.7, 1.55, 2.19], [0.24, 3.51, 2.43], [1.67, 7.29, 2.92], [7.29, 5.19, 3.05], [3.61, 4.06, 3.06], [4.88, 0.3, 3.14], [6.64, -4.01, 33.38], [7.92, -0.24, 33.46], [4.24, 0.88, 33.46], [9.86, 2.98, 33.59], [1.14, 12.12, 0.18], [2.29, 10.16, 0.42], [5.96, 10.71, 0.69], [6.83, 14.56, 0.91], [0.69, 8.69, 1.31], [4.99, 16.0, 1.31], [3.16, 14.56, 1.7], [4.03, 10.7, 1.92], [7.7, 10.16, 2.19], [0.24, 12.12, 2.43], [1.67, 15.9, 2.92], [7.29, 13.79, 3.05], [3.61, 12.67, 3.06], [4.88, 8.9, 3.14], [6.64, 4.6, 33.38], [7.92, 8.37, 33.46], [4.24, 9.49, 33.46], [9.86, 11.59, 33.59], [1.78, 3.25, 4.25], [6.73, 1.14, 4.28], [5.38, 4.72, 4.36], [8.67, 6.45, 4.38], [3.23, -0.5, 4.46], [2.48, 1.38, 5.63], [7.75, -0.43, 5.68], [4.33, 6.42, 5.69], [6.07, 2.94, 5.69], [0.89, 4.78, 5.77], [4.28, 2.15, 7.01], [6.02, 7.33, 7.04], [0.84, 0.48, 7.05], [7.76, 3.84, 7.07], [2.64, 5.58, 7.09], [6.87, 5.6, 8.38], [1.76, 7.34, 8.37], [5.14, 0.42, 8.38], [3.45, 3.85, 8.43], [8.6, 2.15, 8.48], [8.63, 6.46, 9.7], [5.15, 4.76, 9.75], [3.47, -0.43, 9.8], [6.84, 1.25, 9.78], [1.74, 3.02, 9.81], [5.95, 3.01, 11.06], [0.86, 4.77, 11.12], [7.78, -0.48, 11.13], [2.59, 1.28, 11.16], [4.31, 6.46, 11.15], [7.7, 3.81, 12.36], [2.55, 5.68, 12.51], [4.28, 2.2, 12.51], [0.86, 0.44, 12.51], [6.13, -1.37, 12.56], [5.4, 0.52, 13.75], [8.55, 2.16, 13.8], [3.26, 3.9, 13.84], [1.89, -1.11, 13.92], [6.81, 5.37, 13.81], [3.74, -0.27, 15.07], [5.04, 4.58, 15.13], [1.33, 3.43, 15.16], [6.95, 1.35, 15.29], [8.5, 5.17, 15.41], [0.92, -1.51, 16.02], [4.58, 6.53, 16.27], [5.47, 2.71, 16.53], [3.63, 1.25, 16.9], [7.92, -0.08, 16.9], [1.78, 2.67, 17.3], [2.64, -2.08, 17.52], [6.31, -1.54, 17.78], [7.32, 5.17, 18.39], [8.88, 1.35, 18.51], [5.83, 3.42, 18.73], [2.21, 4.56, 18.66], [3.5, -0.27, 18.73], [9.02, 5.37, 19.98], [5.34, -1.12, 19.88], [3.92, 3.88, 20.02], [7.28, 2.16, 20.0], [1.84, 0.5, 20.07], [1.11, -1.36, 21.29], [6.35, 0.45, 21.29], [4.67, 5.68, 21.29], [2.91, 2.18, 21.34], [8.14, 3.8, 21.44], [2.9, -2.14, 22.64], [8.05, -0.47, 22.64], [6.37, 4.76, 22.67], [4.63, 1.29, 22.67], [1.23, 3.03, 22.74], [8.96, 1.25, 24.01], [3.76, -0.43, 24.02], [5.48, 3.03, 24.02], [7.21, -2.15, 24.04], [2.08, 4.77, 24.05], [7.23, 2.15, 25.36], [5.48, -1.29, 25.38], [8.94, -3.0, 25.38], [2.04, 0.43, 25.4], [3.79, 3.88, 25.41], [6.35, 0.43, 26.72], [8.09, 3.88, 26.73], [9.8, -1.3, 26.75], [4.67, -3.0, 26.76], [2.9, 2.16, 26.77], [8.06, -0.45, 28.07], [2.92, -2.15, 28.08], [4.64, 1.28, 28.11], [6.39, 4.74, 28.12], [9.78, 3.04, 28.13], [8.88, 1.28, 29.41], [3.76, -0.45, 29.46], [5.5, 3.02, 29.46], [2.09, 4.78, 29.48], [7.26, -2.15, 29.51], [2.01, 0.47, 30.74], [7.19, 2.12, 30.81], [5.46, -1.36, 30.83], [3.78, 3.86, 30.84], [9.04, -2.92, 30.89], [8.29, 3.81, 32.05], [2.86, 2.15, 32.14], [6.16, 0.42, 32.15], [4.79, -3.17, 32.23], [9.75, -1.05, 32.26], [1.78, 11.86, 4.25], [6.74, 9.74, 4.28], [5.38, 13.32, 4.36], [8.66, 15.06, 4.38], [3.23, 8.11, 4.46], [2.48, 9.99, 5.64], [7.75, 8.17, 5.68], [4.33, 15.02, 5.68], [6.07, 11.55, 5.69], [0.9, 13.38, 5.78], [4.28, 10.76, 7.01], [6.02, 15.93, 7.03], [0.83, 9.1, 7.05], [7.76, 12.45, 7.07], [2.64, 14.18, 7.09], [6.88, 14.2, 8.38], [1.77, 15.95, 8.38], [5.15, 9.04, 8.39], [3.46, 12.46, 8.43], [8.61, 10.76, 8.47], [8.63, 15.07, 9.71], [5.16, 13.37, 9.76], [3.45, 8.18, 9.78], [6.86, 9.88, 9.78], [1.74, 11.63, 9.81], [5.99, 11.64, 11.08], [0.85, 13.38, 11.12], [7.78, 8.14, 11.12], [2.59, 9.89, 11.15], [4.34, 15.07, 11.18], [7.72, 12.45, 12.42], [2.54, 14.28, 12.51], [4.31, 10.79, 12.47], [0.86, 9.05, 12.51], [6.11, 7.25, 12.5], [5.38, 9.1, 13.73], [8.56, 10.77, 13.82], [3.29, 12.49, 13.78], [1.87, 7.48, 13.92], [6.84, 13.98, 13.94], [3.72, 8.34, 15.06], [5.01, 13.17, 15.13], [1.38, 12.02, 15.06], [6.94, 9.94, 15.27], [8.37, 13.71, 15.77], [0.91, 7.06, 16.02], [4.57, 15.12, 16.28], [5.44, 11.28, 16.5], [3.59, 9.86, 16.89], [7.92, 8.55, 16.9], [1.75, 11.31, 17.26], [2.65, 6.52, 17.52], [6.3, 7.1, 17.78], [7.45, 13.71, 18.02], [8.9, 9.94, 18.53], [5.89, 12.04, 18.64], [2.18, 13.18, 18.66], [3.48, 8.34, 18.73], [8.98, 13.98, 19.85], [5.33, 7.5, 19.88], [3.96, 12.51, 19.95], [7.27, 10.78, 19.98], [1.83, 9.13, 20.05], [1.09, 7.24, 21.22], [6.35, 9.06, 21.28], [4.67, 14.28, 21.29], [2.94, 10.8, 21.3], [8.12, 12.45, 21.38], [2.88, 6.46, 22.61], [8.04, 8.15, 22.66], [6.36, 13.37, 22.66], [4.63, 9.9, 22.66], [1.27, 11.62, 22.75], [8.94, 9.88, 24.02], [3.74, 8.18, 24.0], [5.49, 11.64, 24.01], [7.21, 6.46, 24.05], [2.09, 13.37, 24.06], [7.22, 10.76, 25.37], [5.47, 7.32, 25.36], [8.94, 5.61, 25.38], [2.05, 9.03, 25.41], [3.8, 12.49, 25.42], [6.33, 9.04, 26.72], [8.09, 12.49, 26.73], [9.8, 7.31, 26.74], [4.66, 5.6, 26.76], [2.91, 10.76, 26.77], [8.05, 8.16, 28.07], [2.92, 6.45, 28.08], [4.64, 9.89, 28.12], [6.39, 13.35, 28.13], [9.78, 11.65, 28.13], [8.88, 9.88, 29.4], [3.76, 8.15, 29.46], [5.5, 11.63, 29.46], [2.09, 13.39, 29.48], [7.25, 6.46, 29.5], [2.01, 9.08, 30.74], [7.19, 10.72, 30.81], [5.46, 7.24, 30.83], [3.78, 12.47, 30.84], [9.04, 5.69, 30.89], [8.29, 12.41, 32.05], [2.86, 10.76, 32.14], [6.16, 9.02, 32.15], [4.79, 5.44, 32.23], [9.75, 7.55, 32.26], [7.91, 4.62, 16.9]], "top_of_the_easiest_route_A": [[1.14, 3.51, 0.18], [2.29, 1.55, 0.42], [5.96, 2.1, 0.69], [6.83, 5.95, 0.91], [0.69, 0.08, 1.31], [4.99, 7.39, 1.31], [3.16, 5.95, 1.7], [4.03, 2.1, 1.92], [7.7, 1.55, 2.19], [0.24, 3.51, 2.43], [1.67, 7.29, 2.92], [7.29, 5.19, 3.05], [3.61, 4.06, 3.06], [4.88, 0.3, 3.14], [6.64, -4.01, 33.38], [7.92, -0.24, 33.46], [4.24, 0.88, 33.46], [9.86, 2.98, 33.59], [1.14, 12.12, 0.18], [2.29, 10.16, 0.42], [5.96, 10.71, 0.69], [6.83, 14.56, 0.91], [0.69, 8.69, 1.31], [4.99, 16.0, 1.31], [3.16, 14.56, 1.7], [4.03, 10.7, 1.92], [7.7, 10.16, 2.19], [0.24, 12.12, 2.43], [1.67, 15.9, 2.92], [7.29, 13.79, 3.05], [3.61, 12.67, 3.06], [4.88, 8.9, 3.14], [6.64, 4.6, 33.38], [7.92, 8.37, 33.46], [4.24, 9.49, 33.46], [9.86, 11.59, 33.59], [1.78, 3.25, 4.26], [6.74, 1.13, 4.28], [5.38, 4.72, 4.36], [8.67, 6.45, 4.38], [3.23, -0.5, 4.46], [2.48, 1.38, 5.64], [7.75, -0.44, 5.68], [4.33, 6.42, 5.69], [6.07, 2.94, 5.69], [0.89, 4.77, 5.78], [4.28, 2.15, 7.02], [6.02, 7.33, 7.04], [0.84, 0.48, 7.06], [7.76, 3.84, 7.08], [2.64, 5.58, 7.1], [6.88, 5.59, 8.38], [1.76, 7.34, 8.39], [5.15, 0.43, 8.4], [3.45, 3.85, 8.44], [8.6, 2.15, 8.49], [8.62, 6.46, 9.71], [5.16, 4.76, 9.76], [3.46, -0.43, 9.8], [6.85, 1.27, 9.81], [1.74, 3.01, 9.81], [5.97, 3.03, 11.1], [0.84, 4.77, 11.12], [7.78, -0.48, 11.13], [2.59, 1.28, 11.16], [4.33, 6.46, 11.17], [7.73, 3.83, 12.41], [2.54, 5.66, 12.5], [4.28, 2.19, 12.51], [0.86, 0.43, 12.52], [6.13, -1.38, 12.55], [5.38, 0.5, 13.73], [8.56, 2.15, 13.82], [3.23, 3.89, 13.84], [1.88, -1.14, 13.91], [6.86, 5.36, 13.92], [3.73, -0.29, 15.06], [5.02, 4.55, 15.11], [1.32, 3.42, 15.15], [6.94, 1.33, 15.27], [8.37, 5.09, 15.76], [0.92, -1.56, 16.01], [4.66, 6.53, 16.28], [5.45, 2.67, 16.49], [3.62, 1.22, 16.89], [7.91, -0.08, 16.89], [1.79, 2.65, 17.29], [2.65, -2.1, 17.51], [6.32, -1.54, 17.78], [7.48, 5.09, 18.02], [8.9, 1.32, 18.51], [5.9, 3.44, 18.63], [2.18, 4.53, 18.68], [3.51, -0.29, 18.72], [9.01, 5.36, 19.85], [5.35, -1.13, 19.87], [3.98, 3.9, 19.96], [7.28, 2.16, 19.96], [1.86, 0.5, 20.06], [1.1, -1.38, 21.22], [6.36, 0.45, 21.27], [4.68, 5.67, 21.29], [2.94, 2.19, 21.3], [8.12, 3.83, 21.37], [2.89, -2.15, 22.61], [8.05, -0.46, 22.64], [6.38, 4.76, 22.66], [4.64, 1.29, 22.65], [1.26, 3.03, 22.71], [8.96, 1.27, 23.99], [3.75, -0.44, 23.99], [5.5, 3.02, 24.0], [7.22, -2.15, 24.03], [2.08, 4.76, 24.04], [7.23, 2.15, 25.35], [5.48, -1.3, 25.36], [8.95, -3.0, 25.37], [2.05, 0.43, 25.38], [3.8, 3.88, 25.4], [6.34, 0.43, 26.7], [8.09, 3.88, 26.72], [9.8, -1.3, 26.73], [4.67, -3.0, 26.75], [2.91, 2.15, 26.76], [8.06, -0.45, 28.06], [2.93, -2.15, 28.07], [4.65, 1.28, 28.1], [6.39, 4.74, 28.11], [9.79, 3.04, 28.12], [8.88, 1.27, 29.4], [3.77, -0.45, 29.45], [5.5, 3.02, 29.45], [2.09, 4.78, 29.47], [7.26, -2.15, 29.5], [2.02, 0.47, 30.73], [7.2, 2.12, 30.81], [5.46, -1.36, 30.82], [3.78, 3.86, 30.83], [9.04, -2.92, 30.88], [8.29, 3.81, 32.05], [2.86, 2.15, 32.13], [6.16, 0.42, 32.15], [4.79, -3.17, 32.23], [9.75, -1.05, 32.26], [1.78, 11.86, 4.26], [6.74, 9.74, 4.28], [5.38, 13.32, 4.36], [8.67, 15.06, 4.38], [3.23, 8.11, 4.46], [2.48, 9.99, 5.64], [7.75, 8.17, 5.68], [4.33, 15.02, 5.69], [6.07, 11.55, 5.69], [0.9, 13.38, 5.78], [4.28, 10.76, 7.02], [6.02, 15.93, 7.04], [0.83, 9.09, 7.06], [7.76, 12.44, 7.08], [2.64, 14.18, 7.1], [6.87, 14.2, 8.39], [1.76, 15.95, 8.39], [5.15, 9.04, 8.4], [3.45, 12.46, 8.44], [8.59, 10.76, 8.49], [8.62, 15.07, 9.71], [5.16, 13.36, 9.77], [3.46, 8.18, 9.8], [6.85, 9.87, 9.81], [1.74, 11.62, 9.81], [5.97, 11.63, 11.11], [0.86, 13.38, 11.12], [7.78, 8.13, 11.14], [2.6, 9.88, 11.16], [4.34, 15.06, 11.18], [7.72, 12.44, 12.42], [2.55, 14.27, 12.51], [4.28, 10.78, 12.53], [0.86, 9.05, 12.51], [6.12, 7.22, 12.56], [5.37, 9.07, 13.77], [8.55, 10.76, 13.81], [3.24, 12.49, 13.84], [1.86, 7.46, 13.91], [6.83, 13.97, 13.94], [3.67, 8.33, 15.09], [5.0, 13.16, 15.13], [1.32, 12.03, 15.15], [6.94, 9.93, 15.28], [8.35, 13.68, 15.77], [0.87, 7.04, 15.98], [4.58, 15.12, 16.27], [5.45, 11.27, 16.49], [3.62, 9.86, 16.9], [7.94, 8.54, 16.89], [1.77, 11.28, 17.29], [2.55, 6.55, 17.57], [6.37, 7.07, 17.81], [7.46, 13.71, 18.03], [8.91, 9.94, 18.52], [5.9, 12.03, 18.64], [2.23, 13.16, 18.65], [3.54, 8.32, 18.72], [8.97, 13.98, 19.86], [5.36, 7.47, 19.89], [3.99, 12.5, 19.96], [7.29, 10.77, 19.97], [1.86, 9.09, 20.04], [1.1, 7.23, 21.23], [6.36, 9.06, 21.28], [4.68, 14.28, 21.28], [2.95, 10.79, 21.29], [8.12, 12.44, 21.38], [2.88, 6.46, 22.61], [8.06, 8.14, 22.63], [6.37, 13.37, 22.66], [4.64, 9.89, 22.65], [1.26, 11.64, 22.7], [8.96, 9.87, 23.99], [3.75, 8.17, 23.99], [5.49, 11.63, 24.0], [7.22, 6.46, 24.03], [2.08, 13.36, 24.04], [7.23, 10.76, 25.35], [5.48, 7.31, 25.36], [8.95, 5.6, 25.37], [2.05, 9.04, 25.38], [3.8, 12.48, 25.4], [6.34, 9.04, 26.7], [8.09, 12.48, 26.72], [9.8, 7.31, 26.73], [4.67, 5.6, 26.75], [2.91, 10.76, 26.76], [8.06, 8.15, 28.06], [2.93, 6.46, 28.07], [4.65, 9.89, 28.1], [6.39, 13.35, 28.11], [9.79, 11.65, 28.12], [8.88, 9.88, 29.4], [3.77, 8.15, 29.45], [5.5, 11.63, 29.45], [2.09, 13.39, 29.47], [7.26, 6.46, 29.5], [2.02, 9.08, 30.73], [7.2, 10.72, 30.81], [5.46, 7.24, 30.82], [3.78, 12.47, 30.83], [9.04, 5.68, 30.88], [8.29, 12.41, 32.05], [2.86, 10.76, 32.13], [6.16, 9.02, 32.15], [4.79, 5.44, 32.23], [9.75, 7.56, 32.26], [3.97, 5.56, 17.36]]}, "notes_on_the_results": {"doubts": ["For H as an interstitial, at the boundary: in PBEsol, its lowest form has a filled level above the crystal's conduction edge, so the defect's own charge there may not be the cell's.", "For H as an interstitial, at the boundary: in r²SCAN, HSE06, DD-PBE0 and PBEsol, its highest point along [310] has a filled level above the crystal's conduction edge, so the defect's own charge there may not be the cell's.", "For H as an interstitial, in the perfect crystal: in PBEsol, its lowest form has a filled level above the crystal's conduction edge, so the defect's own charge there may not be the cell's.", "For H as an interstitial, in the perfect crystal: in r²SCAN and PBEsol, its highest point in any direction has a filled level above the crystal's conduction edge, so the defect's own charge there may not be the cell's.", "The migration barrier in the easiest direction may be too high, as a route that might be lower wasn't finished."]}, "run_times": ["search for forms and paths on the learned potential PET-MAD, 2 runs (253 atoms): 51 to 12,495 s each on 16 vCPUs (AMD EPYC).", "r²SCAN relaxations of forms, paths and saddles in the DFT code, 34 runs (217 to 253 atoms): 280 to 4,054 s each on 16 vCPUs (AMD EPYC, Intel Xeon, Intel Xeon Platinum 8259CL).", "r²SCAN relaxations of forms, paths and saddles in the DFT code, in which at least one calculation stopped for want of memory, 38 runs: 378 to 5,201 s each on 16 vCPUs (AMD EPYC, AMD EPYC 9755, Intel Xeon).", "r²SCAN relaxations of forms, paths and saddles in the DFT code, 38 runs (253 atoms): 351 to 16,953 s each on 32 vCPUs (AMD EPYC, AMD EPYC 9755, Intel Xeon).", "search for forms and paths on the learned potential PET-MAD, 19 runs (217 to 253 atoms): 5 to 1,934 s each on 8 vCPUs (AMD EPYC, Intel Xeon).", "r²SCAN single point, with a search for lower electronic states, in the DFT code, 9 runs (216 to 253 atoms): 17 to 60 s each on one H100.", "HSE06 stresses of the perfect crystal, for its lattice, in the DFT code (2 atoms): 7 s on 16 vCPUs (AMD EPYC).", "HSE06 single point, with a search for lower electronic states, in the DFT code, 3 runs (253 atoms): 94 to 107 s each on one H100.", "r²SCAN electronic permittivity of the perfect crystal (2 atoms): 3 s on 16 vCPUs (AMD EPYC).", "DD-PBE0 stresses of the perfect crystal, for its lattice, in the DFT code (2 atoms): 12 s on 16 vCPUs (AMD EPYC).", "DD-PBE0 single point, with a search for lower electronic states, in the DFT code, 3 runs (253 atoms): 79 to 124 s each on one H100.", "PBEsol stresses of the perfect crystal, for its lattice, in the DFT code (2 atoms): 3 s on 16 vCPUs (AMD EPYC).", "PBEsol single point, with a search for lower electronic states, in the DFT code, 3 runs (253 atoms): 30 to 43 s each on one H100.", "r²SCAN single point, with a search for lower electronic states, in the DFT code, 3 runs (217 to 252 atoms): 18 to 26 s each on one H200.", "HSE06 single point, with a search for lower electronic states, in the DFT code, 4 runs (216 to 252 atoms): 42 to 57 s each on one H200.", "DD-PBE0 single point, with a search for lower electronic states, in the DFT code, 4 runs (216 to 252 atoms): 49 to 58 s each on one H200.", "PBEsol single point, with a search for lower electronic states, in the DFT code, 4 runs (216 to 252 atoms): 14 to 22 s each on one H200.", "r²SCAN band edges of the perfect crystal (2 atoms): 3 s on 16 vCPUs (AMD EPYC).", "HSE06 band edges of the perfect crystal (2 atoms): 5 s on 16 vCPUs (AMD EPYC).", "DD-PBE0 band edges of the perfect crystal (2 atoms): 6 s on 16 vCPUs (AMD EPYC).", "PBEsol band edges of the perfect crystal (2 atoms): 3 s on 16 vCPUs (AMD EPYC)."]}